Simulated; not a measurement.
{"material": "amorphous Ge₉Sb₈Te₇₀.₅Se₁₂.₄", "family": "chalcogenide glasses", "design": {"Ge": 9, "As": 0, "Sb": 8, "Si": 0, "Ga": 0, "chalcogens": {"Te": 85, "Se": 15}}, "nominal_atomic_percent": {"Ge": 9, "Sb": 8, "Te": 70.55, "Se": 12.45}, "method": "One small cell of this glass, which a learned potential quenched from the melt. r²SCAN-D3 in the DFT code relaxed the atoms without spin, in a cell whose volume the potential had set, and HSE06 was run on the result. A gap lies between a cell's highest filled and lowest empty levels at Γ. The gap without tail states leaves about four orbitals per hundred atoms out of each band. The formation energy is from the elements' crystals, with no correction. The quench is many orders of magnitude faster than any real melt's, and the glass has no hydrogen or pores, so a deposited film may be denser or lighter. This composition may crystallise or unmix when it is really melted. In tests r²SCAN-D3 lowered the potential's resting cells by 20 to 75 meV/atom, so the potential's structures are approximate.", "check_against_measurements": "None of these values has been checked against measurements.", "atoms_in_the_cell": {"Ge": 7, "Sb": 6, "Se": 10, "Te": 56}, "shows_crystalline_order": false, "formation_energy_ev_per_atom": 0.045, "r2scan_gap_ev": 0.472, "r2scan_gap_without_tail_states_ev": 0.963, "hse06_gap_ev": 0.8, "hse06_gap_without_tail_states_ev": 1.312, "relaxation": {"converged": true, "steps": 34, "energy_change_ev": -3.427, "largest_force_left_ev_per_angstrom": 0.048}, "structure_from_the_learned_potential": {"cubic_cell_side_angstrom": 14.037, "positions_angstrom": {"Ge": [[11.998, 7.932, 4.206], [3.809, 2.661, 12.948], [2.867, 6.814, 9.294], [4.379, 5.171, 10.419], [7.033, 1.747, 0.644], [13.233, 1.639, 7.7], [0.795, 7.086, 6.072]], "Sb": [[11.866, 11.947, 8.447], [4.43, 2.831, 3.615], [0.182, 0.735, 3.818], [10.679, 6.032, 13.082], [1.061, 11.526, 1.065], [9.915, 8.875, 10.783]], "Se": [[10.35, 8.577, 13.459], [11.669, 3.101, 8.784], [6.609, 5.875, 9.879], [0.268, 7.398, 3.764], [0.883, 11.598, 12.387], [3.952, 5.047, 12.799], [10.744, 6.433, 10.496], [13.336, 5.384, 6.819], [9.399, 1.998, 0.315], [5.975, 1.67, 12.53]], "Te": [[1.065, 3.289, 6.849], [13.468, 5.709, 13.954], [9.178, 11.996, 14.002], [9.89, 13.29, 10.022], [11.541, 10.406, 3.347], [5.132, 6.88, 2.824], [12.646, 13.932, 1.425], [7.396, 6.154, 13.527], [11.245, 12.962, 12.493], [12.505, 10.063, 10.458], [14.034, 13.691, 9.177], [4.093, 2.848, 9.217], [2.502, 10.6, 7.741], [8.572, 0.83, 7.292], [2.738, 5.058, 3.276], [9.279, 0.066, 3.242], [10.426, 6.312, 2.779], [3.476, 12.507, 4.445], [11.335, 7.58, 6.857], [3.251, 6.539, 6.717], [12.056, 2.577, 11.272], [0.469, 7.676, 12.377], [5.513, 10.388, 13.567], [0.061, 9.349, 7.188], [12.034, 0.613, 5.609], [0.848, 11.704, 4.232], [2.508, 9.034, 0.935], [9.361, 9.49, 7.705], [7.48, 8.04, 1.566], [0.161, 1.289, 13.598], [2.103, 2.105, 11.0], [5.981, 0.266, 6.33], [7.685, 10.208, 4.178], [12.828, 9.77, 0.991], [3.363, 9.276, 10.018], [7.375, 11.677, 11.918], [5.692, 10.023, 6.106], [9.348, 2.834, 11.916], [6.633, 13.788, 2.307], [6.714, 11.066, 8.544], [2.572, 1.697, 1.071], [3.039, 12.703, 11.712], [7.379, 5.928, 5.506], [7.807, 3.148, 8.721], [9.216, 12.263, 5.356], [6.478, 3.933, 1.933], [4.974, 13.314, 8.729], [4.186, 12.794, 0.296], [3.907, 9.394, 3.327], [11.154, 3.827, 3.732], [5.71, 3.809, 6.072], [6.597, 7.936, 11.475], [2.606, 0.949, 5.793], [9.378, 5.001, 7.189], [13.811, 3.613, 3.014], [0.448, 6.18, 10.024]]}}, "structure_relaxed_by_dft": {"cubic_cell_side_angstrom": 14.037, "positions_angstrom": {"Ge": [[11.963, 8.214, 4.05], [3.867, 2.515, 12.655], [2.598, 6.557, 9.108], [4.204, 5.112, 10.302], [7.336, 1.917, 0.691], [13.322, 1.077, 7.453], [0.705, 7.384, 6.197]], "Sb": [[11.436, 11.944, 8.467], [4.668, 3.335, 3.719], [0.17, 0.339, 3.632], [9.989, 5.939, 13.067], [1.183, 10.662, 0.677], [8.915, 8.931, 11.09]], "Se": [[9.684, 8.612, 13.561], [11.871, 2.735, 8.31], [6.379, 6.065, 10.141], [0.302, 7.816, 3.885], [0.846, 11.433, 12.225], [3.549, 4.892, 12.593], [9.898, 6.547, 10.555], [13.555, 5.401, 6.942], [9.693, 2.35, 0.427], [6.266, 2.029, 12.543]], "Te": [[1.486, 2.265, 6.667], [12.873, 5.421, 13.341], [9.223, 12.513, 0.125], [9.732, 13.62, 10.017], [11.423, 10.503, 2.901], [5.501, 7.379, 3.558], [13.138, 13.632, 1.1], [6.584, 6.035, 14.031], [11.278, 12.512, 12.263], [11.825, 10.194, 10.667], [13.853, 13.349, 9.248], [4.521, 2.785, 9.198], [2.409, 10.53, 8.268], [8.913, 1.032, 7.412], [3.021, 5.488, 2.912], [9.282, 0.33, 3.556], [10.802, 6.172, 2.843], [3.353, 13.224, 3.948], [11.299, 7.946, 6.599], [3.146, 6.584, 6.578], [12.365, 3.533, 10.814], [0.445, 7.451, 12.24], [5.811, 10.409, 0.452], [13.861, 9.549, 7.48], [11.973, 0.131, 5.371], [1.045, 11.696, 4.037], [2.293, 8.049, 0.31], [9.144, 9.641, 7.353], [7.646, 7.89, 1.752], [0.133, 1.582, 13.511], [2.365, 1.784, 10.604], [6.249, 0.448, 6.873], [6.994, 10.839, 4.142], [12.651, 9.516, 0.601], [2.918, 8.831, 10.346], [7.281, 11.651, 12.352], [4.957, 10.497, 6.198], [9.683, 2.918, 11.883], [6.995, 13.713, 2.099], [6.374, 10.691, 8.547], [2.636, 1.694, 0.764], [3.253, 12.268, 11.851], [7.452, 6.484, 6.121], [8.311, 3.358, 8.872], [9.191, 11.946, 5.368], [7.081, 3.902, 2.378], [5.72, 13.302, 9.291], [4.104, 12.655, 0.394], [3.899, 9.514, 2.905], [12.459, 4.309, 4.037], [5.882, 4.165, 6.12], [6.085, 7.914, 11.906], [2.998, 13.988, 6.623], [9.633, 5.059, 7.119], [0.675, 3.864, 2.503], [0.054, 5.924, 9.464]]}}, "run_times": ["a learned potential's quench at 0.5 K/ps in LAMMPS, 4 melts to a run, 4 runs (400 to 401 atoms): 3,901 to 4,018 s each on 4 vCPUs (AMD EPYC).", "a learned potential's quench of 6 small cells in LAMMPS (79 atoms): 142 s on 4 vCPUs (AMD EPYC).", "r²SCAN-D3 relaxation, 6 runs (78 to 80 atoms): 228 to 832 s each on 16 vCPUs (AMD EPYC, Intel Xeon).", "r²SCAN-D3 single point, 6 runs (78 to 80 atoms): 8 to 12 s each on 16 vCPUs (AMD EPYC).", "HSE06 single point, 6 runs (78 to 80 atoms): 27 to 66 s each on 16 vCPUs (AMD EPYC, Intel Xeon)."]}